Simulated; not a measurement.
{"formula": "Ta4VS8", "space_group": "P6_3/mmc", "property": "Bader charges", "method": {"name": "r²SCAN, with Bader's analysis of the density", "program": "our DFT code", "known_error": "In our tests on over 100 crystals, our DFT code's and VASP's mean charges of an element differed by 0.01 e in the median, and by about 0.3 e at most, in perchlorates, where our DFT code's match a calculation with all the electrons."}, "notes": ["Sites are numbered by element in the order of the structure's list, and are given only where an element's atoms differ by 0.05 e or more.", "A Bader charge is not an oxidation state: in a salt it's usually smaller, and in an alloy it also counts how the atoms share the space.", "Our own script averages the atoms' charges, and gives any maximum of the density on a bond between two like atoms of a non-metal or metalloid to those atoms.", "Electrons between the atoms, as in an electride, count as an atom's unless the density has a maximum there.", "The values leave out spin–orbit coupling.", "The remaining notes are on the crystal's structure and ground state.", "Without a U, r²SCAN can turn an insulating sulfide or selenide with moments into a metal, as r²SCAN did GaV₄S₈ in our tests, though most such metals had no gap in HSE06 either.", "r²SCAN can give a metal moments that are too large, or that the real one lacks, and can choose the wrong order."], "caution": "The crystal's structure or ground state is in some doubt; see the notes after the results.", "structure": {"cell": {"a": 6.645, "c": 12.285}, "sites": [["Ta", "2b", 0, 0, 0.25], ["Ta", "6h", 0.4951, 0.9902, 0.25], ["V", "2a", 0, 0, 0], ["S", "4f", "1/3", "2/3", 0.1209], ["S", "12k", 0.1668, 0.3336, 0.6231]], "relaxed_in": "r²SCAN", "starting_structure": "a guess, made by putting other elements into another crystal's structure, and relaxing or resizing it with learned potentials"}, "values": {"mean_charges_e": {"Ta": 1.69, "V": 1.44, "S": -1.03}, "charges_of_unlike_sites_e": {"S1": -0.94, "S2": -1.05}, "mean_basin_volumes_Å3": {"Ta": 13.1, "V": 10.1, "S": 21.6}}, "ground_state": {"method": "r²SCAN", "program": "our DFT code", "energy_above_hull_meV_per_atom": 0, "magnetic_order": "antiferromagnetic", "kind_of_order_is_decided_in_this_method": false}, "notes_on_the_results": {"notes": ["The remaining notes are on the crystal's structure and ground state.", "The magnetic order is undecided, since the lowest states are too close to rank with confidence."]}, "run_times": {"this_property": ["Our DFT code, r²SCAN single point with Bader charges (52 atoms, 128 k-points, spin-polarised): 2.6 min on 16 vCPUs (AMD EPYC)."]}}